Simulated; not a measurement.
{"series": "The slip by 1/6[1 1 -2] on (1 1 1), in the glide set in zinc-blende ZnSe, by free carriers", "what_changes": "the free carriers", "about": "These values are gathered from the members' own records, and the series may have further members that aren't given here. A pair of members is compared in the methods that have both. The methods disagree on it if two put it in opposite orders, each by more than any stated margin, and it's otherwise too close to tell if one is within that margin. Signs are counted likewise. A percentage is null where the mean size is within the margin. Agreement between methods doesn't show that they're right.", "quantities": [{"quantity": "the highest energy on the straight path, in mJ/m²", "methods_and_checks": [{"for": ["10×10²⁰ free electrons per cm³", "2×10²⁰ free electrons per cm³", "2×10²⁰ free holes per cm³", "10×10²⁰ free holes per cm³"], "about": "r²SCAN relaxed a member in the DFT code, with plane waves and PAW, and any other functional is a single point on that structure, scaled to its own volume but for HSE06 and TASK. The carriers have a uniform background of opposite charge in place of dopants, in the neutral crystal's lattice. The smearing weakens their binding, and a deep level can draw only on the carriers of this short cell. The energy of slip hasn't been checked against measurements. The effect of strain or of carriers hasn't been checked against measurements."}, {"for": ["none"], "about": "r²SCAN relaxed a member in the DFT code, with plane waves and PAW, and any other functional is a single point on that structure, scaled to its own volume but for HSE06 and TASK. The energy of slip hasn't been checked against measurements."}], "members": [{"member": "10×10²⁰ free electrons per cm³", "r2SCAN": 703.0, "HSE06": 698.0, "PBEsol": 741.0, "LDA": 809.0}, {"member": "2×10²⁰ free electrons per cm³", "r2SCAN": 711.0, "HSE06": 706.0, "PBEsol": 748.0, "LDA": 818.0}, {"member": "none", "r2SCAN": 714.0, "HSE06": 708.0, "PBEsol": 750.0, "LDA": 821.0}, {"member": "2×10²⁰ free holes per cm³", "r2SCAN": 677.0, "HSE06": 666.0, "PBEsol": 712.0, "LDA": 783.0}, {"member": "10×10²⁰ free holes per cm³", "r2SCAN": 625.0, "HSE06": 590.0, "PBEsol": 659.0, "LDA": 730.0}], "agreement": {"margin": 5.0, "all methods": {"on_each_member's_sign": {"agree": 5, "disagree": 0}, "on_each_pair's_order": {"agree": 9, "disagree": 0, "too_close_to_tell": 1}}, "HSE06 against r2SCAN": {"on_each_member's_sign": {"agree": 5, "disagree": 0}, "on_each_pair's_order": {"agree": 9, "disagree": 0, "too_close_to_tell": 1}, "mean_difference": -12.4, "mean_absolute_difference_as_percent_of_the_mean_size": 1.8, "mean_absolute_difference_in_changes_between_members_as_percent_of_their_mean_size": 31.1}, "PBEsol against r2SCAN": {"on_each_member's_sign": {"agree": 5, "disagree": 0}, "on_each_pair's_order": {"agree": 9, "disagree": 0, "too_close_to_tell": 1}, "mean_difference": 36.0, "mean_absolute_difference_as_percent_of_the_mean_size": 5.2, "mean_absolute_difference_in_changes_between_members_as_percent_of_their_mean_size": 4.7}, "LDA against r2SCAN": {"on_each_member's_sign": {"agree": 5, "disagree": 0}, "on_each_pair's_order": {"agree": 9, "disagree": 0, "too_close_to_tell": 1}, "mean_difference": 106.0, "mean_absolute_difference_as_percent_of_the_mean_size": 15.5, "mean_absolute_difference_in_changes_between_members_as_percent_of_their_mean_size": 2.4}}}]}